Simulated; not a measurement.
{"property": "nucleation of a metal on a surface: a small cluster, flat against heaped", "metal": "Fe", "atoms": 3, "substrate": "bare Si(100), with buckled dimers (p(2×2))", "series": ["Fe clusters on bare Si(100), with buckled dimers (p(2×2)), by the number of atoms", "Clusters of 3 atoms on bare Si(100), with buckled dimers (p(2×2)), by the metal", "Clusters of 3 Fe atoms, by the substrate"], "slab": "The slab was cut from the bulk crystal, with 7 atomic layers and an H-capped back. The lowest 2 layers and their H are held. Its cell has 72 atoms. The p(2×2) buckling stands in for the real face's closely related c(4×2).", "method": "Plane-wave PAW DFT, with a dipole correction, a 2×2 k-mesh shifted off Γ and 0.03 eV of Gaussian smearing, from which the energies are extrapolated to none. r²SCAN+rVV10 (cutoff 510 eV) chose the structures. PBEsol (510 eV) and rev-vdW-DF2 (510 eV) relaxed those again wherever they give a value, with no wider search. All are on r²SCAN+rVV10's lattice. In the DFT code each final energy had a search for lower electronic states with collinear spins, which doesn't try every magnetic order. There is no spin–orbit, zero-point or thermal term, and no vibrations were calculated. The free atom is in each method's lowest state, which needn't be the real atom's.", "search": "The learned potentials PET-MAD-S v1.6.0 and PET-OMat-S v1.0.0 (with D3) and a third one relaxed 454 random, grown and altered starts, some of them as deep as the lone adatom, and any that split or came within 4.3 Å of its periodic image was dropped. r²SCAN+rVV10 at 450 eV on a 1×1 k-mesh shifted off Γ began to relax 37 of their low structures, and went on with 14, of which 8 had the full settings. A potential also chose some of the relaxations' steps, but every structure here ends on DFT's own forces (at most 0.06 eV/Å, or 0.08 in the other relaxed methods). The lone adatom was relaxed from a structure that another search had found.", "definitions": "A cluster is heaped if an atom sits on top of others, or stands over 1.2 Å above one and clearly further from the slab, so an upright one counts. Any other is called flat, and can be tilted, puckered or even three-dimensional. Either may be a saddle. One under which a bond of the slab has parted counts apart, as reacted. Reactions, alloying and defects weren't searched for. But for their difference, the energies are of the lower of flat and heaped, and a positive binding is a gain.", "known_errors": "This method missed our own marks against measurements. In r²SCAN+rVV10, dimers' binding on metals had a median error of 47% (0.09 eV; always guessing the measured median gives 34%), too strong in 6 of 14, with the right sign in 10 of 11 changes over 0.1 eV. Lone atoms' binding, nearly all on metals, had a median error of 26% (0.53 eV; always guessing the measured median gives 15%), too strong in 21 of 26, with the right sign in 48 of 62 changes over 0.1 eV. Whether the flat cluster of six is the lower gave the observed wetting in 50 of 59 pairs, and wrongly said 'wets' in 9 and 'does not wet' in 0, while guessing that metals alone are wetted gets 50. No nitride, silica or passivated face was among these. A search of twice the effort from another seed, on 25 random pairs of this sort, ended over 0.1 eV lower for 8 of 129 structures and as much higher for 1 (by at most 1.2 eV, or 11% of that one's binding against free atoms). It found 6 forms that the first hadn't, and missed 3. With a denser mesh (and a metal one layer thicker) or a wider sheet, the binding per atom of 12 clusters of four against free atoms moved by at most 0.09 eV (2%). Heaped less flat moved by at most 0.11 eV (10% of its mean size), but for one case whose new search missed the lowest heap, by 2.0 eV.", "doubts": ["Some of these results are doubtful; see the notes after them."], "note": "Its flat form's atoms differ in height by 1.6 Å, so that form isn't a level layer.", "energies_eV": {"heaped less flat, for the whole cluster (positive if flat is lower)": {"r²SCAN+rVV10": 0.6, "PBEsol": 0.16}, "binding per atom, against lone adatoms": {"r²SCAN+rVV10": -0.72, "PBEsol": -0.84}, "energy per atom over the bulk metal": {"r²SCAN+rVV10": 0.73, "PBEsol": 0.32}, "binding per atom, against free atoms": {"r²SCAN+rVV10": 4.15, "PBEsol": 5.34}}, "agreement_on_the_sign": {"heaped less flat, for the whole cluster (positive if flat is lower)": "all 2 methods agree", "binding per atom, against lone adatoms": "all 2 methods agree"}, "changes_of_form": ["In rev-vdW-DF2 the flat cluster reacted with the surface.", "The methods' values for the heaped cluster are of unlike magnetic states, whose atoms' moments sum to 7.0 μB in r²SCAN+rVV10, 3.7 μB in PBEsol and 5.7 μB in rev-vdW-DF2."], "reacted_over_the_lowest_intact_in_r²SCAN+rVV10_eV": -0.19, "structures_in_r²SCAN+rVV10": {"surface_cell_ang": [[10.87, 0.0], [0.0, 10.87]], "flat": {"shape": "planar", "raised_atoms": 0, "distances_between_neighbours_ang": [2.4, 2.41], "each_atom's_nearest_in_the_slab_ang": ["Si 2.24, Si 2.40, Si 2.40, Si 2.51", "Si 2.37, Si 2.42, Si 2.43, Si 2.50, Si 2.54, Si 2.55", "Si 2.49, Si 2.49, Si 2.50, Si 2.51, Si 2.53, Si 2.73"], "heights_over_the_clean_slab's_highest_atom_but_H_ang": [-1.88, -2.82, -1.21], "largest_move_of_a_slab_atom_but_H_ang": 1.15, "atoms'_Hirshfeld_moments_muB": [1.6, 2.1, 2.6], "moment_of_the_cell_muB": 6.0, "highest_filled_and_lowest_empty_level_on_the_mesh_from_the_vacuum_eV": [-5.04, -4.65], "binding_within_the_cluster_lifted_off_and_frozen_eV": 3.13, "binding_of_that_frozen_cluster_to_the_slab_eV": 9.34, "distance_to_its_periodic_image_ang": 8.5, "atoms_from_its_middle_ang": ["Fe -1.46 1.47 0.09", "Fe 0.10 -0.11 -0.85", "Fe 1.36 -1.36 0.76"], "nearest_slab_atoms_ang": ["Si -1.41 1.42 -2.14", "Si 1.43 -1.42 -2.30", "Si 0.26 3.02 -0.53", "Si -3.00 -0.26 -0.54", "Si -1.09 -0.97 1.08", "Si 0.98 1.10 1.07", "Si 2.64 0.02 -0.86", "Si -0.02 -2.64 -0.87", "Si -0.91 0.93 2.49", "Si 2.99 -2.99 1.80", "Si -2.59 2.59 2.13", "Si -1.61 4.04 0.61", "Si -4.03 1.62 0.60", "Si -0.03 0.04 -3.54", "Si 1.43 -4.06 0.33", "Si 4.06 -1.42 0.33"]}, "heaped": {"shape": "planar", "raised_atoms": 1, "distances_between_neighbours_ang": [2.33, 2.72], "each_atom's_nearest_in_the_slab_ang": ["Si 2.32, Si 2.32, Si 2.38, Si 2.42, Si 2.51, Si 2.57", "Si 2.31, Si 2.32, Si 2.34, Si 2.35, Si 2.35, Si 2.50", "Si 2.46, Si 2.49, Si 2.54, Si 2.67, Si 2.71"], "heights_over_the_clean_slab's_highest_atom_but_H_ang": [-1.8, -2.11, -0.32], "largest_move_of_a_slab_atom_but_H_ang": 1.09, "atoms'_Hirshfeld_moments_muB": [1.9, 2.1, 3.0], "moment_of_the_cell_muB": 8.0, "highest_filled_and_lowest_empty_level_on_the_mesh_from_the_vacuum_eV": [-5.01, -4.71], "binding_within_the_cluster_lifted_off_and_frozen_eV": 2.87, "binding_of_that_frozen_cluster_to_the_slab_eV": 8.99, "distance_to_its_periodic_image_ang": 7.9, "atoms_from_its_middle_ang": ["Fe 1.76 -1.33 -0.39", "Fe -0.14 0.59 -0.70", "Fe -1.62 0.74 1.09"], "nearest_slab_atoms_ang": ["Si 1.98 1.20 -0.01", "Si 3.30 -0.05 -1.55", "Si 0.53 2.73 -1.30", "Si 0.50 -2.88 -1.58", "Si -0.86 1.30 -2.82", "Si -2.28 -0.10 -1.36", "Si -0.79 -1.58 -0.06", "Si 2.61 -2.21 1.66", "Si 0.67 -0.28 1.50", "Si -3.69 1.38 -0.09", "Si -2.51 3.05 1.33", "Si 1.89 -1.44 -2.89", "Si 1.93 -3.91 0.07", "Si 4.34 -1.51 0.09"]}, "reacted": {"shape": "planar", "distances_between_neighbours_ang": [2.48, 2.71], "each_atom's_nearest_in_the_slab_ang": ["Si 2.25, Si 2.29, Si 2.32, Si 2.40, Si 2.40, Si 2.42", "Si 2.29, Si 2.37, Si 2.38, Si 2.41, Si 2.54, Si 2.58", "Si 2.13, Si 2.19, Si 2.29, Si 2.34, Si 2.42, Si 2.44"], "heights_over_the_clean_slab's_highest_atom_but_H_ang": [-1.98, -2.96, -0.61], "slab_bonds_parted": {"Si–Si": 2}, "largest_move_of_a_slab_atom_but_H_ang": 0.85, "atoms'_Hirshfeld_moments_muB": [0.7, 2.0, 1.3], "moment_of_the_cell_muB": 4.0, "highest_filled_and_lowest_empty_level_on_the_mesh_from_the_vacuum_eV": [-4.93, -4.46], "distance_to_its_periodic_image_ang": 8.5, "atoms_from_its_middle_ang": ["Fe -0.23 -1.22 -0.13", "Fe -1.24 0.83 -1.11", "Fe 1.46 0.40 1.24"], "nearest_slab_atoms_ang": ["Si 3.44 1.18 1.40", "Si 2.14 -1.41 0.20", "Si -0.12 -1.07 -2.37", "Si -2.89 1.78 -2.36", "Si 1.13 0.58 -1.01", "Si -1.79 -2.81 -0.68", "Si 0.27 -3.38 0.55", "Si -0.13 1.99 0.63", "Si -2.52 -0.78 0.45", "Si -1.46 3.21 -0.91", "Si 0.77 -1.71 2.21", "Si -0.87 0.08 1.87", "Si 1.73 2.81 1.99", "Si -1.45 0.37 -3.70", "Si -4.14 0.43 -0.85"]}}, "lone_adatom": {"binding_against_the_free_atom_eV": {"r²SCAN+rVV10": 4.87, "PBEsol": 6.18, "rev-vdW-DF2": 5.13}, "in_r²SCAN+rVV10": {"each_atom's_nearest_in_the_slab_ang": ["Si 2.29, Si 2.32, Si 2.35, Si 2.46, Si 2.47, Si 2.47"], "heights_over_the_clean_slab's_highest_atom_but_H_ang": [-1.96], "largest_move_of_a_slab_atom_but_H_ang": 0.93, "atoms'_Hirshfeld_moments_muB": [1.7], "moment_of_the_cell_muB": 2.0, "highest_filled_and_lowest_empty_level_on_the_mesh_from_the_vacuum_eV": [-5.21, -4.55]}}, "free_atom's_unpaired_electrons": {"r²SCAN+rVV10": 4.0, "PBEsol": 4.0, "rev-vdW-DF2": 4.0, "HSE06+D3(BJ)": 4.0}, "bulk_metal_cohesive_energy_eV": {"r²SCAN+rVV10": 4.88, "PBEsol": 5.66, "rev-vdW-DF2": 5.03}, "clean_slab_in_r²SCAN+rVV10": {"band_edges_from_the_vacuum_on_a_2x2_mesh_through_Gamma_eV": [-5.36, -4.98]}, "other_runs": "Those of the lone adatom, the clean slab and the other references are in this pair's record of two atoms, and each smaller cluster's in its own.", "notes_on_the_results": {"doubts": ["The lone adatom lies 2.0 Å below the slab's highest atom but H, and so in the surface or a hollow of it.", "An atom of the heaped cluster of 2 lies 2.8 Å below the slab's highest atom but H, and so in the surface or a hollow of it.", "An atom of the flat cluster lies 2.8 Å below the slab's highest atom but H, and so in the surface or a hollow of it.", "An atom of the heaped cluster lies 2.1 Å below the slab's highest atom but H, and so in the surface or a hollow of it.", "The cluster that the energies use lies wholly beneath the slab's top layer, so they say nothing of how the metal binds to this surface or wets it.", "The lowest cluster of 2 lies at another depth than this size's, by over 1.5 Å. So a binding that counts from such a one includes a change of place, and can be large and of either sign.", "With 2 Fe, a flat structure that was about 0.7 eV lower on the rough settings didn't keep that form as it was relaxed further. So the flat one that is left lies high, and the energies that would rest on it are left out.", "With 2 and 3 Fe a reacted structure lies lower in r²SCAN+rVV10, so the intact ones that the energies use are only metastable.", "The program questioned the state or energy of the lone adatom in HSE06+D3(BJ) (dispersion_reference_change), the flat cluster of 2 in HSE06+D3(BJ) (dispersion_reference_change), the heaped cluster of 2 in HSE06+D3(BJ) (dispersion_reference_change) and the clean slab in HSE06+D3(BJ) (dispersion_reference_change)."]}, "run_times": ["relaxations with a learned potential, and not DFT, 4 runs (75 atoms): 1 to 18 s each on one shared H100.", "search for a cluster's structures on the learned potential PET-MAD-S v1.6.0 (75 atoms): 754 s on 8 vCPUs (Intel Xeon).", "search for a cluster's structures on the learned potential PET-OMat-S v1.0.0 (75 atoms): 426 s on 8 vCPUs (AMD EPYC).", "r²SCAN+rVV10 points of a first look at a cluster, in the DFT code, 8 runs (75 atoms): 10 to 15 s each on one H100.", "r²SCAN+rVV10 points of a first look at a cluster (first steps chosen on PET-MAD-S v1.6.0, corrected to them), in the DFT code, 10 runs (75 atoms): 20 to 48 s each on one H100.", "r²SCAN+rVV10 points of a first look at a cluster (first steps chosen on PET-OMat-S v1.0.0, corrected to them), in the DFT code, 19 runs (75 atoms): 15 to 45 s each on one H100.", "r²SCAN+rVV10 points that relax a cluster (first steps chosen on PET-OMat-S v1.0.0, corrected to them), in the DFT code, 8 runs (75 atoms): 17 to 75 s each on one H100.", "r²SCAN+rVV10 points that relax a cluster (first steps chosen on PET-MAD-S v1.6.0, corrected to them), in the DFT code, 5 runs (75 atoms): 22 to 54 s each on one H100.", "r²SCAN+rVV10 points that relax a cluster, in the DFT code (75 atoms): 8 s on one H100.", "r²SCAN+rVV10 points that relax a cluster, with the search for lower states (first steps chosen on PET-MAD-S v1.6.0, corrected to them), in the DFT code, 4 runs (75 atoms): 33 to 90 s each on one H100.", "r²SCAN+rVV10 points that relax a cluster, with the search for lower states (first steps chosen on PET-OMat-S v1.0.0, corrected to them), in the DFT code, 4 runs (75 atoms): 30 to 45 s each on one H100.", "search for a cluster's structures at the lone adatom's depth, on the learned potential PET-MAD-S v1.6.0, 4 runs (75 atoms): 93 to 144 s each on 16 vCPUs (AMD EPYC, Intel Xeon).", "search for a cluster's structures at the lone adatom's depth, on the learned potential PET-OMat-S v1.0.0, 4 runs (75 atoms): 53 to 79 s each on 16 vCPUs (Intel Xeon).", "PBEsol points that relax a cluster, with the search for lower states (first steps chosen on PET-OMat-S v1.0.0, corrected to them), in the DFT code, 2 runs (75 atoms): 56 to 85 s each on one H100.", "rev-vdW-DF2 points that relax a cluster, with the search for lower states (first steps chosen on PET-OMat-S v1.0.0, corrected to them), in the DFT code, 2 runs (75 atoms): 53 to 72 s each on one H100.", "r²SCAN+rVV10 single points of a cluster lifted off its slab, with the search for lower states, in the DFT code, 2 runs (3 atoms): 32 to 47 s each on one H100.", "r²SCAN+rVV10 points that relax a cluster, with the search for lower states, in the DFT code, 2 runs (75 atoms): 54 to 65 s each on one H100."]}